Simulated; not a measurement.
{"property": "local vibrational modes of a defect", "host": "silicon", "formula": "Si", "defect": "a vacancy of Si paired with an interstitial H", "symbol": "v_Si–H_i", "charge": "-1", "space_group_of_the_host": "Fd-3m", "series": ["Local modes of an interstitial H paired with another defect, in silicon", "Local modes of v_Si–H_i in silicon, by charge", "Local modes of v_Si–H_i(-1) across hosts"], "method": "Every value is calculated by DFT, and not measured, in the plane-wave PAW program VASP 6.6.1, and is in the meta-GGA r²SCAN unless it's under another method's name. The cell has 216 sites, on the lattice of r²SCAN in our DFT code, with one mean-value k-point, a cutoff of 500 eV and the PAW files H_GW and Si. Its charge has a uniform background, and its forces no correction for that. Each run began with a rough one in PBEsol, from neutral atoms, whose mismatch in charge can set off a BRMIX warning there. The form and spin that it starts from were the lowest at this charge in HSE06, in a search of many sites, shapes and spins in our DFT code, on an earlier build, in which this charge is stable for some Fermi levels. That leaves out states whose carrier spreads into the host's bands. Such a search misses a lower form in about 4% of cases. r²SCAN relaxed that start, and moved the light atom (H#1) by ±0.02 Å along three axes. The other force constants began as the perfect supercell's in r²SCAN, with guessed springs for new bonds. Those that a local mode needs were then calculated, by further moves along it, until at least 95% of it lay along calculated moves. That analysis is by our own code. To compare methods, r²SCAN, the screened hybrid HSE06 and the GGAs PBEsol and RPBE were each set to relax the defect in a cell of 64 sites with one k-point, and to move it there along the highest of those modes, up to three (only the highest of a degenerate set), allowing for a small change in their shape. All keep that one lattice. Each method's own would change its values. A stretch's anharmonic levels solve Schrödinger's equation on r²SCAN's curve along that mode alone. That leaves out its coupling to bends, rotation and the neighbours' own motion, which matters most for H between two atoms or in a strong hydrogen bond. There is no dispersion term, spin–orbit coupling, temperature or zero-point expansion of the lattice.", "lab_check": "For modes of H, r²SCAN passed a check against 43 measured lines, mostly stretches, in Si, Ge, III–V and II–VI compounds and oxides. Taking the anharmonic fundamental where one is given, it was 3.3% off on average and 12% at worst, and its changes between defects in one host were 15% off, with the right sign in all 61 that were over 3%. Ten of those stretches have only a harmonic value, which was 5% too high on average. With the same anharmonic shifts, HSE06 was about 4% off (mostly too high), PBEsol 6% (mostly too low) and RPBE 3%. Over both H and heavier atoms, 45 isotope shifts were 4.6% off. Most of the measured lines were read in abstracts, reviews and tables, and no mode in a gap of the host's bands was among them.", "known_error": "In four defects in silicon, a 2×2×2 k-mesh changed the local modes in this cell by at most 1.3%. But it changed the two of H beside Pt by 6% and 25%, and H beside Ag didn't converge on it, so a defect with a deep level and a soft bond can be much further off. Harder PAW files at 950 eV changed 115 defects' modes by 0.5% on average and 7% at most. Moving every atom changed three defects' by at most 0.2%. A mode near a band's edge can count as local in one cell and not in another, and one can be missed if it's weakly localised, above all in a gap, or if it lies mostly on a displaced neighbour. Under 1,000 cm⁻¹ HSE06's values, which come from its forces, are now and then rough. ", "definitions": "A local mode here lies outside the perfect crystal's phonon bands (over 1% above their top, or in a gap and 2.5% clear of them), and has at least 30% of its kinetic energy on the light atoms and their neighbours. The defect's other atoms may have modes of their own, which are given apart, and only where they were calculated and lie over 2% above the bands. The point group is that of the atoms within about 3 Å of the defect, to 0.05 Å. Modes that it makes degenerate are given as one, at their mean, since the cell's shape and its k-points can split them, and can lower the point group too. Wavenumbers are harmonic unless they're called anharmonic, and are for each element's commonest isotope. Whether a mode shows in infrared absorption or Raman scattering isn't calculated. A light atom's force constants and own wavenumbers are with every other atom held, along its three principal axes, and aren't lines of a spectrum. Its quartiles are those of the wavenumbers among which its kinetic energy along that axis is shared once all atoms move. Inside the host's bands these are rough, since they rest mostly on the perfect crystal's force constants, and are no sharp lines. A small v is a vacancy.", "notes": ["In the search another spin lay within about 0.1 eV, so its spin is undecided."], "structure_in_r²SCAN": {"shape": "One H lies between the sites, with 1 Si at 1.48 Å. A 4-fold site of Si is empty, 1.02 Å from the H.", "point_group": "C3v", "atoms_Å": {"H#1": "0.000 0.000 0.000", "Si#2": "-0.857 -0.858 0.856", "Si#3": "-2.165 -2.166 -0.580", "Si#4": "0.578 -2.165 2.163", "Si#5": "1.876 -0.620 -1.880", "Si#6": "1.881 1.879 0.620", "Si#7": "-0.621 1.876 -1.881"}, "largest_force_left_eV/Å": 0.01}, "electrons_in_r²SCAN": {"net_spin_μB": 2, "moments_in_the_atoms'_spheres_μB": {"Si#5": 0.17, "Si#6": 0.17, "Si#7": 0.17}, "least_gap_within_one_spin_at_the_k_point_eV": 0.66, "energies_of_other_net_spins_above_it_unrelaxed_with_64_sites_and_one_k_point_eV": {"0 μB, with every electron paired (opposed spins weren't tried, and may lie lower)": 0.36, "4 μB": 1.47}}, "top_of_the_host's_phonon_bands_in_r²SCAN": "519 cm⁻¹, from the force constants of a perfect cell of 216 sites.", "local_modes": [{"r²SCAN_wavenumber_cm⁻¹": 2147, "degeneracy": 1, "lies": "313% above the host's phonon bands", "motion": "It mainly stretches Si#2–H#1.", "shares_of_its_kinetic_energy": {"H#1": 0.97, "Si#2": 0.03}, "moves_for_a_longest_of_1": {"H#1": "0.58 0.58 -0.58"}, "changes_of_bonds_with_those_moves": {"H#1–Si#2": 1.03}, "direction_of_H#1's_move": "0° from a ⟨111⟩ direction", "isotopes_in_r²SCAN": [{"change": "D in place of H at H#1", "wavenumber_cm⁻¹": 1543, "shift_cm⁻¹": -603.5, "ratio_of_H's_to_D's": 1.391}, {"change": "³⁰Si in place of ²⁸Si at Si#2", "wavenumber_cm⁻¹": 2145, "shift_cm⁻¹": -2.3}], "anharmonic_in_r²SCAN": {"fundamental_cm⁻¹": 2044, "change_from_the_harmonic_%": -4.8, "first_overtone_cm⁻¹": 3978, "fundamental_with_D_cm⁻¹": 1491, "ratio_of_H's_to_D's": 1.371, "change_in_Si#2–H#1_in_Å_and_energy_in_eV": ["-0.323 1.506", "-0.162 0.284", "0.000 0.000", "0.162 0.165", "0.323 0.509", "0.485 0.876", "0.647 1.187"]}, "by_method_with_64_sites_and_one_k_point_cm⁻¹": {"r²SCAN": 2088, "HSE06": 2093, "PBEsol": 1930, "RPBE": 2015}, "methods'_range_as_%_of_their_mean": 8.0}, {"r²SCAN_wavenumber_cm⁻¹": 578, "degeneracy": 2, "split_in_this_cell_into_cm⁻¹": [580, 576], "lies": "11% above the host's phonon bands", "motion": "H#1 moves across its bond to Si#2: a bend, or wag.", "shares_of_its_kinetic_energy": {"H#1": 0.74, "Si#2": 0.1, "Si#4": 0.04, "Si#3": 0.04}, "isotopes_in_r²SCAN": [{"change": "D in place of H at H#1", "no_value": "It then mixes with other modes, or no longer counts as local."}], "by_method_with_64_sites_and_one_k_point_cm⁻¹": {"r²SCAN": 558, "HSE06": 568, "PBEsol": 496, "RPBE": 528}, "methods'_range_as_%_of_their_mean": 13.5}], "light_atoms_in_r²SCAN": [{"atom": "H#1", "neighbours_Å": {"Si#2": 1.484}, "principal_axes": [{"axis": "-0.58 -0.58 0.58", "force_constant_eV/Å²": 16.5, "own_wavenumber_cm⁻¹": 2112, "quartiles_cm⁻¹": [2150, 2150, 2150]}, {"axis": "0.23 0.56 0.79", "force_constant_eV/Å²": 1.09, "own_wavenumber_cm⁻¹": 543, "quartiles_cm⁻¹": [500, 580, 580]}, {"axis": "-0.78 0.59 -0.19", "force_constant_eV/Å²": 1.08, "own_wavenumber_cm⁻¹": 539, "quartiles_cm⁻¹": [490, 580, 580]}], "harmonic_zero_point_energy_saved_by_D_meV": 57}], "bonds_by_method_with_64_sites_and_one_k_point_Å": {"H#1–Si#2": {"r²SCAN": 1.494, "HSE06": 1.496, "PBEsol": 1.524, "RPBE": 1.507}}, "host_crystal": {"primitive_cell_Å": ["0.0000 2.7221 -2.7221", "-2.7221 -2.7221 0.0000", "0.0000 2.7221 2.7221"], "supercell_matrices": {"216 sites": [[-3, -6, -3], [-3, 0, 3], [-3, 0, -3]], "64 sites": [[-2, -4, -2], [-2, 0, 2], [-2, 0, -2]]}}, "run_times": ["r²SCAN relaxation, force constants and local modes, in VASP, in the main cell (216 atoms): 7,655 s on 32 vCPUs (Intel Xeon).", "r²SCAN relaxation and displacements, in VASP, in the small cell (64 atoms): 1,167 s on 16 vCPUs (Intel Xeon).", "HSE06 relaxation and displacements, in VASP, in the small cell (64 atoms): 511 s on 32 vCPUs (Intel Xeon).", "PBEsol relaxation and displacements, in VASP, in the small cell (64 atoms): 170 s on 16 vCPUs (Intel Xeon).", "RPBE relaxation and displacements, in VASP, in the small cell (64 atoms): 187 s on 16 vCPUs (AMD EPYC).", "r²SCAN single point at another spin, in VASP, in the small cell, 2 runs (64 atoms): 64 to 67 s each on 16 vCPUs (AMD EPYC, Intel Xeon)."]}